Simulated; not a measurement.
{"formula": "Y3Mn2C6", "space_group": "P6_3/m", "property": "magnetic ground state among collinear orders", "method": {"name": "r²SCAN", "program": "dft", "known_error": "On metals of V to Ni other than oxides and halides in our tests, it told rightly whether a magnet has a net moment or is an antiferromagnet in 82 of 96, made strong magnets' net moments 14% too large on average, and gave moments to 13 of 22 that have no magnetic order. Its competing phases and elements may have used any of our builds. Put on one zero, their energies agreed within 0.13 meV per atom in nine of ten, but about one magnetic run in fifty ended in another state."}, "notes": ["The moments are spins alone, and a site's is that within a sphere whose radius is about 0.4 of its atom's shortest bond.", "A label such as Mn1 counts that element's sites, in the structure's order.", "The polarisation is averaged over about 0.1 eV.", "Moments that are too large can reverse the polarisation's sign, as they do in iron.", "In our tests r²SCAN made most magnetic metals' net moments too large, a few by over half. A weak moment can be several times too large, and even a large one may not be real."], "caution": "Some of these results are doubtful; see the notes after them.", "structure": {"cell": {"a": 8.104, "c": 4.984}, "sites": [["Y", "6h", 0.3794, 0.0637, 0.25], ["Mn", "2b", 0, 0, 0], ["Mn", "2c", "1/3", "2/3", 0.25], ["C", "6h", 0.0341, 0.8056, 0.25], ["C", "6h", 0.1359, 0.7139, 0.25]], "relaxed_in": "r²SCAN", "starting_structure": "a guess, made by putting other elements into another crystal's structure, and relaxing or resizing it with learned potentials"}, "values": {"magnetic_order": "ferromagnetic", "kind_of_order_is_decided_in_this_method": true, "net_moment_μB_per_formula_unit": 2.92, "magnetisation_T": 0.24, "site_moments_μB": {"Y": -0.04, "Mn1": 2.34, "Mn2": 1.21, "C1": -0.05, "C2": -0.04}, "spin_polarisation_at_fermi_level_percent": 0, "list_of_orders": [{"order": "parallel spins", "energy_meV_per_magnetic_atom": 0}, {"order": "spins opposed in none of the Mn1–Mn1 pairs at 2.49 Å, 1/3 of the Mn1–Mn2 pairs at 4.84 Å and 2/3 of the Mn2–Mn2 pairs at 5.30 Å", "energy_meV_per_magnetic_atom": 79}, {"order": "spins opposed in none of the Mn1–Mn1 pairs at 2.49 Å, 1/3 of the Mn1–Mn2 pairs at 4.84 Å and 1/3 of the Mn2–Mn2 pairs at 5.30 Å", "energy_meV_per_magnetic_atom": 80}, {"order": "spins opposed in all of the Mn1–Mn1 pairs at 2.49 Å, half of the Mn1–Mn2 pairs at 4.84 Å and none of the Mn2–Mn2 pairs at 5.30 Å", "energy_meV_per_magnetic_atom": 123}]}, "ground_state": {"method": "r²SCAN", "program": "dft", "energy_above_hull_meV_per_atom": 15}, "notes_on_the_results": {"notes": ["By their coarse meshes of k-points, the list's energies can be several meV off.", "This is the lowest state found from 17 collinear starts. The list's distances and energies, per Mn, are from rougher runs with fewer k-points, on the structure relaxed from parallel spins. With the two compared states relaxed and with the full k-points, the best other state (spins opposed in half of the Mn1–Mn1 pairs at 2.49 Å, 1/4 of Mn1–Mn2 at 4.84 Å and half of Mn2–Mn2 at 5.30 Å) lies 69 meV per Mn higher. The list leaves out further states, from +82 up."]}}